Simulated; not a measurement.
{"title": "Ordered monolayers of R–SO₃H (R = phenyl) on bare MgO(100)", "method": "Plane-wave PAW DFT in VASP 6.6.1, at 0 K with no vibrations. rev-vdW-DF2 relaxed the structures, and r²SCAN+rVV10, optB88-vdW and BEEF-vdW are single points on those. The three vdW-DFs use VASP's recommended PAW datasets at 500 eV, and r²SCAN+rVV10 harder ones at 600 eV. The single points have real-space projectors, a dipole correction and on a metal a finer mesh of k-points than the relaxations. Smearing is Gaussian, of 0.15 eV on a metal and otherwise 0.03, and energies are extrapolated to none. At each density, rigid molecules with extended chains were packed from random starts, the learned potential PET-MAD-S with D3 relaxed and varied the best of those, and DFT relaxed the lowest few. The free molecule is the lowest of up to four conformers, with its chain extended. A second search on the potential began from the lowest arrangements of the heads and their protons that it had found with ethyl tails.", "known_errors": "This kind of calculation missed our marks against measured monolayers, each of which was compared at its measured density, or else at the one with the lowest energy per molecule. For 33 layers the change of work function was off by 0.5 to 0.6 eV (69 to 87%, by the functional), mostly too negative, which is about as poor as guessing one value. Only 8 of those were measured from a clean face, and there rev-vdW-DF2 was off by 0.4 eV (56%). The tilts of 22 were off by 23° (109%), mostly too large. The thicknesses of 13 were off by 18%, and the densities of 18 by 19%, both mostly too small. The energies are unchecked. A second, harder search of 55 random layers found a packing over 0.1 eV lower for 3 of them, by up to 0.3 eV (16%). It moved their changes of work function, which depend strongly on the packing, by about 0.14 eV (12%) on average, and by up to 1.6 eV. Finer k-points moved 16 layers' energies by at most 0.02 eV (0.3% on average). The layer is a perfect crystal with at most three molecules in its cell, on a flat face. So small a cell can space the heads unevenly, which overstates a layer's crowding. A real layer has disordered chains, domains and pinholes, and may rebuild the face, as thiolates do on Cu, Ag and Au by binding adatoms. The search started from the stated form of the head, with acidic protons free to move, so another form may be lower. No barrier to forming the layer, or to its falling apart, was calculated. The energies leave out the entropy that a gas loses on binding, and any solvent, so they don't by themselves say which density forms. ", "face": {"name": "bare MgO(100)", "made": "The slab was cut from the bulk crystal, with 3 planes, of which the lowest is held. Its back is bare and relaxed. It keeps the lattice constants of r²SCAN+rVV10, and was relaxed again in each layer's own cell."}, "molecule": {"formula": "C₆H₆O₃S", "smiles": "OS(=O)(=O)c1ccccc1", "R": "phenyl"}, "equation": "R–SO₃H → RSO₃* + H*", "notation": "* marks what is on the face, and a negative energy is downhill from the clean face and the gas. The H* is on one of the face's anions. A tilt is from the face's normal, and the thickness runs from the clean face's highest atom to each molecule's highest, both other than H, and is averaged over the cell's molecules. The change of work function is that of the vacuum level over the face, against that under the slab. It leaves out band bending.", "layers": [{"molecules_per_nm²": 4.55, "area_per_molecule_Å²": 22.0, "molecules_in_the_cell": 2, "k_points": "3×3", "energy_of_the_equation_per_molecule_eV": {"rev-vdW-DF2": -2.1, "r²SCAN+rVV10": -2.4, "optB88-vdW": -2.41, "BEEF-vdW": -1.67}, "energy_per_area_in_rev-vdW-DF2_eV_per_nm²": -9.5, "change_of_work_function_eV": {"rev-vdW-DF2": 0.12, "r²SCAN+rVV10": 0.22, "optB88-vdW": 0.12, "BEEF-vdW": 0.24}, "tilt_of_each_tail_degrees": [5, 31], "thickness_Å": 7.0, "each_molecule's_bonds_to_the_face_Å": ["O–Mg 2.07, O–Mg 2.20, O–Mg 2.24", "O–Mg 2.05, O–Mg 2.37"], "packings_relaxed_with_the_potential": 437, "DFT's_other_packings_above_it_eV_per_molecule": [0.03, 0.05, 0.07]}, {"molecules_per_nm²": 3.79, "area_per_molecule_Å²": 26.4, "molecules_in_the_cell": 2, "k_points": "3×2", "energy_of_the_equation_per_molecule_eV": {"rev-vdW-DF2": -2.32, "r²SCAN+rVV10": -2.61, "optB88-vdW": -2.61, "BEEF-vdW": -2.11}, "energy_per_area_in_rev-vdW-DF2_eV_per_nm²": -8.8, "change_of_work_function_eV": {"rev-vdW-DF2": -0.28, "r²SCAN+rVV10": -0.19, "optB88-vdW": -0.28, "BEEF-vdW": -0.17}, "tilt_of_each_tail_degrees": [15, 5], "thickness_Å": 7.1, "each_molecule's_bonds_to_the_face_Å": ["O–Mg 2.10, O–Mg 2.13", "O–Mg 2.13, O–Mg 2.20, O–Mg 2.29"], "packings_relaxed_with_the_potential": 478, "DFT's_other_packings_above_it_eV_per_molecule": [0.0, 0.01]}, {"molecules_per_nm²": 3.25, "area_per_molecule_Å²": 30.8, "molecules_in_the_cell": 2, "k_points": "2×3", "energy_of_the_equation_per_molecule_eV": {"rev-vdW-DF2": -2.27, "r²SCAN+rVV10": -2.55, "optB88-vdW": -2.53, "BEEF-vdW": -2.06}, "energy_per_area_in_rev-vdW-DF2_eV_per_nm²": -7.4, "change_of_work_function_eV": {"rev-vdW-DF2": -0.52, "r²SCAN+rVV10": -0.45, "optB88-vdW": -0.53, "BEEF-vdW": -0.42}, "tilt_of_each_tail_degrees": [5, 6], "thickness_Å": 7.2, "each_molecule's_bonds_to_the_face_Å": ["O–Mg 2.13, O–Mg 2.29, O–Mg 2.30", "O–Mg 2.13, O–Mg 2.26, O–Mg 2.33"], "packings_relaxed_with_the_potential": 371, "DFT's_other_packings_above_it_eV_per_molecule": [0.0, 0.06]}], "between_the_densities": {"molecules_per_nm²_with_the_lowest_energy_per_molecule": {"rev-vdW-DF2": 3.79, "r²SCAN+rVV10": 3.79, "optB88-vdW": 3.79, "BEEF-vdW": 3.79}, "one_density_is_within_0.05_eV_of_the_lowest_in_every_method": true, "energy_of_each_added_molecule_eV": {"from 3.25 to 3.79 per nm²": {"rev-vdW-DF2": -2.6, "r²SCAN+rVV10": -3.0, "optB88-vdW": -3.1, "BEEF-vdW": -2.4}, "from 3.79 to 4.55 per nm²": {"rev-vdW-DF2": -1.0, "r²SCAN+rVV10": -1.3, "optB88-vdW": -1.4, "BEEF-vdW": 0.5}}, "note": "An added molecule's energy is a small difference between two layers, which magnifies their errors several times."}, "structure_of_one_layer": {"molecules_per_nm²": 4.55, "cell_Å": [[-5.933, 2.966, 0.0], [-2.966, -5.933, 0.0], [0.0, 0.0, 30.0]], "atoms_Å": ["Mg -5.95 -0.01 1.04 held", "O -4.47 -1.49 1.00 held", "Mg -4.48 -1.49 3.18", "O -5.97 0.01 3.13", "Mg -5.89 -0.05 5.40", "O -4.48 -1.54 5.24", "Mg -0.02 -0.01 1.04 held", "O -4.47 1.48 1.00 held", "Mg -4.46 1.46 3.13", "O -0.06 0.02 3.17", "Mg 0.11 0.01 5.26", "O -4.48 1.47 5.10", "Mg -2.98 -0.01 1.04 held", "O -1.50 -1.49 1.00 held", "Mg -1.50 -1.49 3.11", "O -2.95 -0.03 3.18", "Mg -3.15 -0.01 5.46", "O -1.47 -1.48 5.41", "Mg -5.95 -2.97 1.04 held", "O -4.47 -4.46 1.00 held", "Mg -4.49 -4.45 3.09", "O -5.93 -2.99 3.14", "Mg -6.03 -2.93 5.41", "O -4.50 -4.53 5.48", "Mg -2.98 -2.97 1.04 held", "O -7.43 -1.49 1.00 held", "Mg -7.41 -1.48 3.16", "O -2.99 -2.98 3.19", "Mg -2.97 -2.98 5.33", "O -7.42 -1.44 5.21", "O -3.45 2.20 7.42", "S -4.85 1.94 7.83", "O -5.78 2.98 7.34", "O -5.37 0.60 7.48", "C -4.82 2.08 9.59", "C -5.88 2.72 10.24", "C -5.84 2.84 11.63", "C -4.76 2.33 12.34", "C -3.70 1.70 11.68", "C -3.73 1.58 10.29", "H -6.71 3.13 9.65", "H -6.65 3.35 12.15", "H -4.73 2.43 13.43", "H -2.85 1.31 12.24", "H -2.90 1.12 9.74", "O -2.73 -0.74 7.67", "S -3.37 -1.95 8.28", "O -4.74 -1.76 8.69", "O -3.14 -3.10 7.37", "C -2.49 -2.37 9.77", "C -1.40 -3.24 9.73", "C -0.78 -3.61 10.92", "C -1.25 -3.12 12.14", "C -2.35 -2.25 12.17", "C -2.97 -1.87 10.98", "H -1.04 -3.65 8.78", "H 0.05 -4.32 10.88", "H -0.76 -3.42 13.07", "H -2.72 -1.86 13.13", "H -3.83 -1.20 10.99", "H -4.38 -4.44 6.47", "H -1.55 -1.35 6.40"]}, "run_times": ["rev-vdW-DF2 relaxation of a molecule in VASP, with the learned potential PET-MAD-S choosing the steps (16 atoms): 421 s on 32 vCPUs (Intel Xeon).", "single points of a molecule in VASP, in rev-vdW-DF2, optB88-vdW, BEEF-vdW (16 atoms): 269 s on 32 vCPUs (AMD EPYC).", "single points of a molecule in VASP, in r²SCAN+rVV10 (16 atoms): 225 s on 32 vCPUs (AMD EPYC).", "search over packings with the learned potential PET-MAD-S and D3, 18 runs (54 to 74 atoms): 298 to 786 s each on 32 vCPUs (AMD EPYC, Intel Xeon).", "rev-vdW-DF2 relaxation in VASP, with the learned potential PET-MAD-S choosing the steps, 10 runs (62 to 74 atoms): 235 to 465 s each on 32 vCPUs (AMD EPYC, Intel Xeon).", "rev-vdW-DF2 relaxation in VASP, with the learned potential PET-MAD-S choosing the steps, 6 runs (30 to 42 atoms): 182 to 381 s each on 16 vCPUs (AMD EPYC, Intel Xeon).", "single points in VASP, in rev-vdW-DF2, optB88-vdW, BEEF-vdW, 3 runs (62 to 74 atoms): 203 to 498 s each on 32 vCPUs (AMD EPYC, Intel Xeon).", "single points in VASP, in r²SCAN+rVV10, 6 runs (30 to 74 atoms): 148 to 349 s each on 32 vCPUs (AMD EPYC, Intel Xeon).", "single points in VASP, in rev-vdW-DF2, with spin, 3 runs (62 to 74 atoms): 206 to 273 s each on 32 vCPUs (AMD EPYC).", "single points in VASP, in rev-vdW-DF2, optB88-vdW, BEEF-vdW, 3 runs (30 to 42 atoms): 489 to 616 s each on 16 vCPUs (AMD EPYC, Intel Xeon)."]}